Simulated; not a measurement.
{"reaction": "NbF5 + PH3 → Nb(PH2)F4 + HF", "what": "Protolysis in the gas: the PH2 of PH3 takes the place of F on Nb, and that leaves with its H.", "about": "One reaction of two uncharged molecules in the gas. The first is a precursor for atomic layer or chemical vapour deposition, a fragment of one or the product of its earlier exchanges, and the other a co-reactant, etchant, by-product or radical that it may meet. Such reactions run where doses overlap, and are only analogues of those on a surface. The reaction was listed by rule, so the same pair may react faster in another way, and its molecules may never have been made. Each is taken as a monomer, though some, such as BH3 and many of Al's, dimerise. Formulas show which atoms are joined, and no multiple bonds.", "method": {"program": "PySCF 2.15.1, in Gaussian basis sets with density fitting. Elements beyond Kr have scalar-relativistic core potentials, and lighter ones no relativity.", "search": "The learned potential OrbMol-v2 searched each molecule's shapes, conformers and spins. It sought the path from random guesses with the bonds half made, and by drawing the free molecules together, and followed each saddle down on both sides. Isomers of one complex are taken to interconvert freely.", "structures": "The lowest few forms of each molecule and the lowest path's saddles were relaxed in ωB97X-D3(BJ), in def2-TZVP with def2-SVP on C and H. So were that path's intermediates, and the reactants' complex and the deepest one where the potential binds them by over 34 kJ/mol, in one whole spin. That functional also gave the harmonic vibrations (by finite differences), the dipoles, the Mayer bond orders and the Hirshfeld charges, whose free atoms are spherical, spin-restricted Hartree–Fock ones.", "energies": "Single points on those structures in def2-TZVPD, with no counterpoise correction. ωB97M-V is the main method, and each molecule has the spin that is lowest in it. Open shells are unrestricted, and so is a singlet saddle, pair's complex or molecule with a partly filled d shell, where ωB97X-D3(BJ) finds that lower. Those states were tested for stability only in that functional, from which the others start. The d⁰ molecules of Cr, Ru and Os were tested too, unless a doubt says otherwise, but are taken as open shells only where all four functionals prefer that by 8 kJ/mol or more, since exact exchange favours it. Other singlet molecules are restricted and untested. r²SCAN has no exact exchange, and usually puts barriers too low. Spin–orbit coupling is left out, but for the levels of free O, OH and halogen atoms, which are from separate first-order PBE0 runs in our DFT code.", "CCSD(T)": "On restricted Hartree–Fock orbitals with a frozen core, in def2-TZVPP, plus MP2's change on going to def2-QZVPP. It isn't extrapolated to a complete basis. Transition metals' outer s and p shells, and the d shells of Ga to Br and In to I, are correlated in these valence bases with no counterpoise correction, which overbinds their saddles and complexes (by up to 26 kJ/mol, or 39%, in a few tests in MP2).", "thermal_terms": "Ideal gases at 1 bar, of rigid rotors with unscaled harmonic vibrations, each in one conformer. The entropy of modes under about 100 cm⁻¹ is damped by Grimme's formula. All the methods share these terms.", "rates": "Transition-state theory from the free reactants over each saddle, with Eckart's tunnelling. That is in series with their meeting, as hard spheres 5 Å across, and with the products' parting, by detailed balance with such a meeting (or for a single product, with its falling apart at kT/h). They're forward rates, in the limit of high pressure, with any complex in a steady state. An error of 10 kJ/mol changes one eightfold at 300 °C. The shared entropies' error can be tenfold too, and isn't in the spread."}, "known_errors": ["Against measurements on small molecules, ωB97M-V missed three of our five marks. Its reaction enthalpies are off by 7 kJ/mol on average (8%) in 27 cases with no transition metal, which passed, and by 20 (24%) in 14 with one, which missed. Its 16 rates of abstraction are off threefold on average, which passed. Its 12 other rates are off twentyfold, and their changes between like cases by 106%, which missed. The worst are its only two of transition metals: Ti(NMe2)4 with NH3 is ten million times too slow, for no known reason, and Fe(CO)4 with H2, which changes spin, 20,000 times too fast. Its 20 activation energies are off by 7 kJ/mol (42%), which missed. In that order CCSD(T), which lacks that Ti case, is off by 6%, 16%, elevenfold, eightfold and 21%. Four more cases have no calculated rate. Nearly all the rates are of silanes and germanes, and none is of Mo, W, Ru, Rh or Ir, nor of an exchange between centres, a silylation, an addition to an oxo or a transfer of O.", "In 47 random cases with a rate, most of them small, a separate search from other random starts gave one over ten times higher in 1 (2%), by 300,000 times, and over ten times lower in 2.", "DFT refines only the potential's lowest saddle for a stage, unless that fails. "], "molecules": {"NbF5": {"spin": "singlet", "reacting_bonds": ["Nb–F 1.87 Å, order 0.93"], "charges_e": ["Nb +1.16"], "dipole_D": 0.01, "symmetry_number": 6}, "PH3": {"spin": "singlet", "reacting_bonds": ["H–P 1.42 Å, order 0.98"], "dipole_D": 0.72, "symmetry_number": 3}, "Nb(PH2)F4": {"spin": "singlet", "reacting_bonds": ["Nb–P 2.48 Å, order 1.12"], "charges_e": ["Nb +0.99"], "dipole_D": 0.98, "symmetry_number": 1}, "HF": {"spin": "singlet", "reacting_bonds": ["H–F 0.93 Å, order 0.97"], "dipole_D": 1.9, "symmetry_number": 1}}, "reaction_enthalpy_at_298_K_kJ_mol": {"ωB97M-V": 121.0, "PW6B95-D3(BJ)": 112.7, "PBE0-D3(BJ)": 108.2, "r²SCAN-D4": 123.9, "CCSD(T)": 113.6, "range": "15.7 kJ/mol, 14% of their mean size", "signs": "agree"}, "of_which_zero_point_kJ_mol": 1.7, "reaction_entropy_at_298_K_J_mol_K": 6.0, "ωB97M-V_reaction_free_energy_at_1_bar_kJ_mol": {"100 °C": 118.7, "200 °C": 117.6, "300 °C": 116.3, "400 °C": 114.9}, "paths": [{"whole_spin": "singlet", "tries": 192, "path": "The lowest found. A lower one may exist.", "stages": [{"saddle_between": "the reactants' complex and the products' complex, by descents in DFT", "imaginary_mode_cm-1": "861i", "enthalpy_over_the_free_reactants_at_298_K_kJ_mol": {"ωB97M-V": 119.2, "PW6B95-D3(BJ)": 115.9, "PBE0-D3(BJ)": 104.3, "r²SCAN-D4": 105.0, "CCSD(T)": 118.6, "range": "14.9 kJ/mol, 13% of their mean size", "signs": "agree"}, "of_which_zero_point_kJ_mol": -0.1, "entropy_at_298_K_J_mol_K": -147.7, "parting": ["Nb–F 2.18 Å, order 0.41", "H–P 1.69 Å, order 0.50"], "forming": ["Nb–P 2.60 Å, order 0.82", "H–F 1.16 Å, order 0.45"], "charge_on_the_first_reactants_atoms_e": -0.13, "structure_Å": "Nb 0.00 0.00 0.00; F 1.47 0.86 0.67; F 0.45 -1.60 0.84; F -1.42 0.48 1.07; F -0.24 1.26 -1.35; F -1.64 -1.10 -0.92; P 0.70 -1.41 -2.07; H -0.94 -1.55 -1.73; H 1.22 -0.68 -3.15; H 1.65 -2.42 -1.83"}], "lowest_complexes_found": [{"what": "the reactants' complex", "enthalpy_over_the_free_reactants_at_298_K_kJ_mol": {"ωB97M-V": -46.1, "PW6B95-D3(BJ)": -47.1, "PBE0-D3(BJ)": -48.7, "r²SCAN-D4": -47.2, "range": "2.6 kJ/mol, 5% of their mean size", "signs": "agree"}, "entropy_at_298_K_J_mol_K": -139.2, "parting": ["Nb–F 1.87 Å, order 0.93", "H–P 1.41 Å, order 0.96"], "forming": ["Nb–P 2.75 Å, order 0.48", "H–F 3.21 Å, order 0.00"], "charge_on_the_first_reactants_atoms_e": -0.27}]}], "rates": {"°C": [100, 200, 300, 400], "log10_rate_constant_cm3_per_molecule_and_s": {"ωB97M-V": [-30.7, -27.0, -24.5, -22.7], "PW6B95-D3(BJ)": [-30.2, -26.6, -24.2, -22.5], "PBE0-D3(BJ)": [-28.7, -25.4, -23.2, -21.6], "r²SCAN-D4": [-28.8, -25.5, -23.3, -21.7], "CCSD(T)": [-30.5, -26.9, -24.4, -22.7], "range": [2.0, 1.6, 1.3, 1.1]}, "ωB97M-V_log10_chance_per_collision": [-21.3, -17.6, -15.2, -13.5], "ωB97M-V_limited_at_300_°C_by": "a saddle", "ωB97M-V_tunnelling_factor_at_the_highest_saddle": [1.3, 1.2, 1.1, 1.1]}, "run_times": ["search over shapes, conformers and spins, with the learned potential OrbMol-v2, 4 runs (2 to 8 atoms): 12 to 26 s each on 4 vCPUs (AMD EPYC, Intel Xeon).", "ωB97X-D3(BJ) relaxations and vibrations, and single points in four functionals, in PySCF, 2 runs (6 to 8 atoms): 133 to 299 s each on 8 vCPUs (AMD EPYC).", "ωB97X-D3(BJ) relaxations and vibrations, and single points in four functionals, in PySCF, 2 runs (2 to 4 atoms): 10 to 21 s each on 4 vCPUs (AMD EPYC).", "search for a reaction's path, with the learned potential OrbMol-v2, 2 runs (10 atoms): 262 to 300 s each on 16 vCPUs (AMD EPYC).", "ωB97X-D3(BJ) saddle search and vibrations, and single points in four functionals, in PySCF (10 atoms): 1,393 s on 8 vCPUs (Intel Xeon).", "ωB97X-D3(BJ) relaxation of a complex, its vibrations, and single points in four functionals, in PySCF (10 atoms): 451 s on 8 vCPUs (AMD EPYC).", "CCSD(T) in a triple-zeta basis, and MP2 in that and a quadruple-zeta one, in PySCF, 2 runs (8 to 10 atoms): 698 to 1,800 s each on 16 vCPUs (AMD EPYC, Intel Xeon).", "CCSD(T) in a triple-zeta basis, and MP2 in that and a quadruple-zeta one, in PySCF (6 atoms): 463 s on 8 vCPUs (AMD EPYC).", "CCSD(T) in a triple-zeta basis, and MP2 in that and a quadruple-zeta one, in PySCF, 2 runs (2 to 4 atoms): 4 to 7 s each on 4 vCPUs (AMD EPYC)."]}